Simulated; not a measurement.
{"film": "amorphous In–Ga–Zn oxide (In:Ga:Zn = 3:1:1)", "defect": "an added O₂ molecule", "series": "O₂ molecules in amorphous In–Ga–Zn oxide (In:Ga:Zn = 3:1:1), from site to site", "method": "Plane-wave PAW DFT in our DFT code, at the one k-point (¼, ¼, ¼) and at the film's own fixed lattice. r²SCAN found the structures, with the middle of a smooth cutoff at 330 eV in the searches and then at 540 eV. HSE06, DD-PBE0 and HISS are single points at those structures, at 510 eV. DD-PBE0 has 1/ε∞ = 0.26 of exact exchange, by the film's calculated ε∞, and HISS is a double range-separated hybrid. An even number of electrons was relaxed without spin, and then tested for a lower magnetic state in r²SCAN, but not in the hybrids. \"HSE06, relaxed\" is no single point, but has each structure converged again in HSE06. At each charge DFT relaxed starting structures about the site. Where a first round of those gave a form of the wanted sort, with an even number of electrons, a learned potential proposed more. The lowest form of that sort was taken, which needn't be the lowest in the cell. Where hops were searched, it then settled, step by step, into any lower minimum that it reaches with its charge kept, either over less than 0.2 eV or, if that minimum is no hop away, by a way no higher than its lowest hop. The film wasn't annealed about it. The two added O stay bonded: as a molecule at 0, a superoxide at −1 and a peroxide at −2. Unlike other even forms, the molecule was relaxed with spin, as a triplet, and has to keep at least 1.4 of its spin of 2 on its own atoms. Two separate added O may lie lower, and so may the charge −4, as two oxide ions. The first starts lay within about 3.5 Å of the chosen O, and were followed wherever they relaxed to. No dispersion correction was added, which would lower a molecule's energy in the film. Its turning and rattling are treated as harmonic vibrations, which is crude in a wide void. A hop moves the defect by over 1.5 Å, or changes which anions are bonded to each other. It keeps its charge all the way, and in r²SCAN has a barrier back of at least 0.15 eV. Ways on which the charge leaves for a band weren't aimed at, and don't count. A hop may only cross the void that it's in, and leaving that can take several times as much, so the lowest doesn't show how mobile it is. It starts beside its cell's widest void, so the barriers to leaving that are probably higher than those between narrower places. Only the triplet's moves to other voids were aimed at, and at most sites only to those in which the molecule has at least 1.6 of its spin. That shuts out narrow voids, and any where it shares its spin with the film's O. A way counts if it keeps 1.4 at every minimum, though it may have less at a saddle. Splitting, or bonding to the film's O as a singlet, may be easier. A hop's barrier is r²SCAN's highest saddle over the start, with no zero-point energy or correction for images. Where it has several, those within 0.1 eV of that one were tested too, and some lower ones, as where its prefactor is large. Its rate adds the waiting time over any of them that lengthens the wait by a quarter or more in some method. An untested one may still be the slowest. A rate is along that one way, and counts no time in any minimum but the start. A hop's end may fall further. A single hop may be undone, so these aren't the activation energies of diffusion. Climbing-image nudged elastic bands (NEBs) ran towards the likeliest neighbouring minima. A saddle was sought at each hump, and any that converged was relaxed down both sides, until saddles, or NEBs with no hump, joined the two ends, or a few rounds had run. The lowest hops found are given, with each sort of end in turn. Rates are from harmonic transition-state theory with quantum modes and no thermal expansion, times Skodje and Truhlar's tunnelling factor for a parabolic barrier. A prefactor is one saddle's rate divided by exp(−barrier/kT), so it includes the zero-point energy, which the barrier leaves out. Every method's rate has r²SCAN's prefactor, in which any other mode within 15 cm⁻¹ of zero counts as 15. The modes are the whole cell's, at the lower cutoff. Structures and charges are r²SCAN's. A way that was still unjoined after a few rounds of NEBs was dropped, unless those put it under every joined hop, in which case more were run. In, Ga and Zn count as bonded to O, F or N within 2.65, 2.35 and 2.5 Å, and to Cl within 0.35 more. Two anions are bonded within 2.1 Å, or 2.3 with Cl. A metal's count of O leaves out an added O₂. Its bond to O is broken or made if it passes that length by 0.15 Å on both sides.", "film's_making": "The film is modelled by 8 cubic, periodic and stoichiometric cells of 168 atoms, with no surface and no hydrogen of their own. A learned potential cooled each from a melt, at 10 K/ps from 1,900 to 700 K, at no pressure. r²SCAN relaxed the cells to zero pressure, though a cube keeps a shear stress of about 1 GPa, and aged them: it put a vacancy (neutral, and +2) or a proton at each O, or a hydride beside each metal atom, relaxed, undid that and relaxed again, and kept any form that was over 0.04 eV lower with no O–O or metal–metal bond. A wider search can still find lower ones. A sputtered or ALD film isn't made so, and its structure may differ.", "known_errors": "At 14 sites of seven such defects in two compositions, r²SCAN's search was repeated with about twice the starts and paths. Two, of F and Cl in an O's place, found lower starts and hadn't ended. Of the others' 14 lowest barriers, eight stayed within 0.05 eV, and six fell, by 3 to 23%, so a lower hop is often missed. Converged again in cells four times as large, in r²SCAN at the lower cutoff, 13 barriers moved by 0.06 eV (root mean square; 4% of their mean), and one of them by about 20%. Another, which moves 26 atoms, didn't converge there. At the same structures, 94 r²SCAN barriers, none of them O₂'s, differed in VASP by 0.05 eV (root mean square; 4% of their mean), and the oxide ion's by 9%. Against the RPA at the same structures, 131 barriers of F, Cl, N₂ and the oxide ion differed by 8% in r²SCAN, 4% in HSE06, 5% in DD-PBE0 and 14% in HISS (root mean squares, over their mean of 1.3 eV). These defects' prefactors weren't tested, and nor was the harmonic approximation.", "lab_check": "We know of no measured barrier or rate that is surely this defect's, so these values are unchecked.", "cell": {"atoms": "In42 Ga14 Zn14 O98", "side_Å": 12.91, "film's_density_g/cm³": 6.27}, "site": "cell 2, site 113, an O that was chosen beside its cell's widest void", "charges": [{"charge": "0", "start": {"it_is": "a triplet O₂ molecule", "bonds": ["O–O at 1.213 Å"], "its_anions": [{"atom": "O", "its_metals_(and_how_many_O_each_has)": "none", "Bader_charge_e": -0.02, "spin": 0.96}, {"atom": "O", "its_metals_(and_how_many_O_each_has)": "none", "Bader_charge_e": -0.1, "spin": 0.87}]}, "other_charges'_lowest_forms,_with_electrons_at_the_conduction_edge": {"−1": {"away_Å": 0.6, "over_this_start,_with_that_move_but_no_barrier_eV": {"r²SCAN": -0.28, "HSE06": -0.43, "DD-PBE0": -0.77, "HISS": -0.92, "HSE06, relaxed": -0.45}}, "−2": {"away_Å": 1.2, "over_this_start,_with_that_move_but_no_barrier_eV": {"r²SCAN": -0.11, "HSE06": -0.32, "DD-PBE0": -1.0, "HISS": -1.2, "HSE06, relaxed": -0.4}}}, "search": "12 relaxations at neighbouring places, 4 NEBs and 4 saddles, some of which may be the same", "hops": "None with a converged saddle, and its charge and spin kept all the way, was found within about 3.5 eV, which doesn't show that there is none.", "notes": ["r²SCAN's search found a way at about 0.62 eV on which its charge or spin doesn't stay in place, and which isn't counted.", "In r²SCAN, HSE06, DD-PBE0, HISS and relaxed HSE06, another charge's lowest form lies under this one, so it may sooner change its charge in a film that has free electrons. Doing so in place may take more."]}], "note_on_the_runs": "A run of rough relaxations has up to four, with the time of all and the steps of the longest.", "run_times": ["rough r²SCAN relaxations of a search, in our DFT code, 3 runs (170 atoms): 887 to 2,606 s each on 8 vCPUs (Intel Xeon).", "rough r²SCAN bands, with their saddles and descents, in our DFT code, 4 runs (170 atoms): 988 to 5,583 s each on 8 vCPUs (AMD EPYC, AMD EPYC 9755, Intel Xeon)."]}